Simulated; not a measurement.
{"series": "The (100) films of RhAl (CsCl type) with both faces ending in Al", "what_changes": "the thickness", "about": "These values are gathered from the members' own records, and the series may have further members that aren't given here. A pair of members is compared in the methods that have both. The methods disagree on it if two put it in opposite orders, each by more than any stated margin, and it's otherwise too close to tell if one is within that margin. Signs are counted likewise. A percentage is null where the mean size is within the margin. Agreement between methods doesn't show that they're right.", "quantities": [{"quantity": "the ballistic conductance per area along [010], in 1/(fΩ m²)", "methods_and_checks": [{"for": ["0.45 nm, of Al2Rh", "1.94 nm, of Al7Rh6", "3.13 nm, of Al11Rh10"], "about": "Plane-wave DFT in VASP, for perfect, free-standing cuts through the crystal, relaxed in r²SCAN in their shortest repeat, and scaled to each other method's lattice. Sizes are nominal. The ballistic conductance counts the open channels at 300 K, and isn't a resistivity. It hasn't been checked against measurements."}, {"for": ["0.74 nm, of Al3Rh2", "1.04 nm, of Al4Rh3"], "about": "Plane-wave DFT in VASP, for perfect, free-standing cuts through the crystal, relaxed in r²SCAN in their shortest repeat, and scaled to each other method's lattice. PBEsol+SOC has spin–orbit coupling. Sizes are nominal. The ballistic conductance counts the open channels at 300 K, and isn't a resistivity. It hasn't been checked against measurements."}], "members": [{"member": "0.45 nm, of Al2Rh", "note": "The density hadn't fully settled in the relaxation's last step, so the structure and the moments that are listed with it are less sure. It has moments in r²SCAN, unlike the bulk in these runs. r²SCAN tends to overestimate a metal's moments, so they may be too large or spurious. The methods differ by over half on the largest moment, which is part of their spread.", "r²SCAN": 0.964, "PBEsol": 1.23, "RPBE": 1.1}, {"member": "0.74 nm, of Al3Rh2", "note": "It has moments in r²SCAN, unlike the bulk in these runs. r²SCAN tends to overestimate a metal's moments, so they may be too large or spurious. The methods differ by over half on the largest moment, which is part of their spread. PBEsol's state has some spin, which PBEsol+SOC leaves out, so their difference needn't have the size, or even the sign, of spin–orbit coupling's own effect.", "r²SCAN": 0.758, "PBEsol": 0.844, "RPBE": 0.766, "PBEsol+SOC": 0.862}, {"member": "1.04 nm, of Al4Rh3", "note": "The density hadn't fully settled in the relaxation's last step, so the structure and the moments that are listed with it are less sure. It has moments in r²SCAN, unlike the bulk in these runs. r²SCAN tends to overestimate a metal's moments, so they may be too large or spurious. The methods differ by over half on the largest moment, which is part of their spread. PBEsol's state has some spin, which PBEsol+SOC leaves out, so their difference needn't have the size, or even the sign, of spin–orbit coupling's own effect.", "r²SCAN": 0.739, "PBEsol": 0.805, "RPBE": 0.772, "PBEsol+SOC": 0.791}, {"member": "1.94 nm, of Al7Rh6", "note": "It has moments in r²SCAN, unlike the bulk in these runs. r²SCAN tends to overestimate a metal's moments, so they may be too large or spurious.", "r²SCAN": 0.567, "PBEsol": 0.663, "RPBE": 0.61}, {"member": "3.13 nm, of Al11Rh10", "note": "It has moments in r²SCAN, unlike the bulk in these runs. r²SCAN tends to overestimate a metal's moments, so they may be too large or spurious.", "r²SCAN": 0.512, "PBEsol": 0.563, "RPBE": 0.545}], "agreement": {"margin": 0.01, "all methods": {"on_each_member's_sign": {"agree": 5, "disagree": 0}, "on_each_pair's_order": {"agree": 9, "disagree": 0, "too_close_to_tell": 1}}, "PBEsol against r²SCAN": {"on_each_member's_sign": {"agree": 5, "disagree": 0}, "on_each_pair's_order": {"agree": 10, "disagree": 0}, "mean_difference": 0.113, "mean_absolute_difference_as_percent_of_the_mean_size": 16.0, "mean_absolute_difference_in_changes_between_members_as_percent_of_their_mean_size": 42.0}, "RPBE against r²SCAN": {"on_each_member's_sign": {"agree": 5, "disagree": 0}, "on_each_pair's_order": {"agree": 9, "disagree": 0, "too_close_to_tell": 1}, "mean_difference": 0.0506, "mean_absolute_difference_as_percent_of_the_mean_size": 7.1, "mean_absolute_difference_in_changes_between_members_as_percent_of_their_mean_size": 24.3}, "PBEsol+SOC against r²SCAN": {"on_each_member's_sign": {"agree": 2, "disagree": 0}, "on_each_pair's_order": {"agree": 1, "disagree": 0}, "mean_difference": 0.078, "mean_absolute_difference_as_percent_of_the_mean_size": 10.4, "mean_absolute_difference_in_changes_between_members_as_percent_of_their_mean_size": 273.7}}}, {"quantity": "the ballistic conductance per area along [011], in 1/(fΩ m²)", "methods_and_checks": [{"for": ["0.45 nm, of Al2Rh", "1.94 nm, of Al7Rh6", "3.13 nm, of Al11Rh10"], "about": "Plane-wave DFT in VASP, for perfect, free-standing cuts through the crystal, relaxed in r²SCAN in their shortest repeat, and scaled to each other method's lattice. Sizes are nominal. The ballistic conductance counts the open channels at 300 K, and isn't a resistivity. It hasn't been checked against measurements."}, {"for": ["0.74 nm, of Al3Rh2", "1.04 nm, of Al4Rh3"], "about": "Plane-wave DFT in VASP, for perfect, free-standing cuts through the crystal, relaxed in r²SCAN in their shortest repeat, and scaled to each other method's lattice. PBEsol+SOC has spin–orbit coupling. Sizes are nominal. The ballistic conductance counts the open channels at 300 K, and isn't a resistivity. It hasn't been checked against measurements."}], "members": [{"member": "0.45 nm, of Al2Rh", "note": "The density hadn't fully settled in the relaxation's last step, so the structure and the moments that are listed with it are less sure. It has moments in r²SCAN, unlike the bulk in these runs. r²SCAN tends to overestimate a metal's moments, so they may be too large or spurious. The methods differ by over half on the largest moment, which is part of their spread.", "r²SCAN": 0.918, "PBEsol": 1.13, "RPBE": 1.0}, {"member": "0.74 nm, of Al3Rh2", "note": "It has moments in r²SCAN, unlike the bulk in these runs. r²SCAN tends to overestimate a metal's moments, so they may be too large or spurious. The methods differ by over half on the largest moment, which is part of their spread. PBEsol's state has some spin, which PBEsol+SOC leaves out, so their difference needn't have the size, or even the sign, of spin–orbit coupling's own effect.", "r²SCAN": 0.677, "PBEsol": 0.734, "RPBE": 0.665, "PBEsol+SOC": 0.749}, {"member": "1.04 nm, of Al4Rh3", "note": "The density hadn't fully settled in the relaxation's last step, so the structure and the moments that are listed with it are less sure. It has moments in r²SCAN, unlike the bulk in these runs. r²SCAN tends to overestimate a metal's moments, so they may be too large or spurious. The methods differ by over half on the largest moment, which is part of their spread. PBEsol's state has some spin, which PBEsol+SOC leaves out, so their difference needn't have the size, or even the sign, of spin–orbit coupling's own effect.", "r²SCAN": 0.687, "PBEsol": 0.739, "RPBE": 0.716, "PBEsol+SOC": 0.729}, {"member": "1.94 nm, of Al7Rh6", "note": "It has moments in r²SCAN, unlike the bulk in these runs. r²SCAN tends to overestimate a metal's moments, so they may be too large or spurious.", "r²SCAN": 0.523, "PBEsol": 0.592, "RPBE": 0.55}, {"member": "3.13 nm, of Al11Rh10", "note": "It has moments in r²SCAN, unlike the bulk in these runs. r²SCAN tends to overestimate a metal's moments, so they may be too large or spurious.", "r²SCAN": 0.463, "PBEsol": 0.498, "RPBE": 0.488}], "agreement": {"margin": 0.01, "all methods": {"on_each_member's_sign": {"agree": 5, "disagree": 0}, "on_each_pair's_order": {"agree": 9, "disagree": 1}}, "PBEsol against r²SCAN": {"on_each_member's_sign": {"agree": 5, "disagree": 0}, "on_each_pair's_order": {"agree": 9, "disagree": 0, "too_close_to_tell": 1}, "mean_difference": 0.085, "mean_absolute_difference_as_percent_of_the_mean_size": 13.0, "mean_absolute_difference_in_changes_between_members_as_percent_of_their_mean_size": 34.5}, "RPBE against r²SCAN": {"on_each_member's_sign": {"agree": 5, "disagree": 0}, "on_each_pair's_order": {"agree": 9, "disagree": 0, "too_close_to_tell": 1}, "mean_difference": 0.0302, "mean_absolute_difference_as_percent_of_the_mean_size": 5.4, "mean_absolute_difference_in_changes_between_members_as_percent_of_their_mean_size": 17.9}, "PBEsol+SOC against r²SCAN": {"on_each_member's_sign": {"agree": 2, "disagree": 0}, "on_each_pair's_order": {"agree": 0, "disagree": 0, "too_close_to_tell": 1}, "mean_difference": 0.057, "mean_absolute_difference_as_percent_of_the_mean_size": 8.4, "mean_absolute_difference_in_changes_between_members_as_percent_of_their_mean_size": 300.0}}}, {"quantity": "the excess energy over the bulk and any surplus element, for the nominal surface, as a mean of both faces, in J/m²", "methods_and_checks": [{"for": ["0.45 nm, of Al2Rh", "1.94 nm, of Al7Rh6", "3.13 nm, of Al11Rh10"], "about": "Plane-wave DFT in VASP, for perfect, free-standing cuts through the crystal, relaxed in r²SCAN in their shortest repeat, and scaled to each other method's lattice. Sizes are nominal. The ballistic conductance counts the open channels at 300 K, and isn't a resistivity. It hasn't been checked against measurements."}, {"for": ["0.74 nm, of Al3Rh2", "1.04 nm, of Al4Rh3"], "about": "Plane-wave DFT in VASP, for perfect, free-standing cuts through the crystal, relaxed in r²SCAN in their shortest repeat, and scaled to each other method's lattice. PBEsol+SOC has spin–orbit coupling. Sizes are nominal. The ballistic conductance counts the open channels at 300 K, and isn't a resistivity. It hasn't been checked against measurements."}], "members": [{"member": "0.45 nm, of Al2Rh", "note": "The density hadn't fully settled in the relaxation's last step, so the structure and the moments that are listed with it are less sure. It has moments in r²SCAN, unlike the bulk in these runs. r²SCAN tends to overestimate a metal's moments, so they may be too large or spurious. The methods differ by over half on the largest moment, which is part of their spread.", "r²SCAN": 1.6, "PBEsol": 1.65, "RPBE": 1.41}, {"member": "0.74 nm, of Al3Rh2", "note": "It has moments in r²SCAN, unlike the bulk in these runs. r²SCAN tends to overestimate a metal's moments, so they may be too large or spurious. The methods differ by over half on the largest moment, which is part of their spread. PBEsol's state has some spin, which PBEsol+SOC leaves out, so their difference needn't have the size, or even the sign, of spin–orbit coupling's own effect.", "r²SCAN": 1.67, "PBEsol": 1.71, "RPBE": 1.45}, {"member": "1.04 nm, of Al4Rh3", "note": "The density hadn't fully settled in the relaxation's last step, so the structure and the moments that are listed with it are less sure. It has moments in r²SCAN, unlike the bulk in these runs. r²SCAN tends to overestimate a metal's moments, so they may be too large or spurious. The methods differ by over half on the largest moment, which is part of their spread. PBEsol's state has some spin, which PBEsol+SOC leaves out, so their difference needn't have the size, or even the sign, of spin–orbit coupling's own effect.", "r²SCAN": 1.68, "PBEsol": 1.75, "RPBE": 1.49}, {"member": "1.94 nm, of Al7Rh6", "note": "It has moments in r²SCAN, unlike the bulk in these runs. r²SCAN tends to overestimate a metal's moments, so they may be too large or spurious.", "r²SCAN": 1.68, "PBEsol": 1.77, "RPBE": 1.5}, {"member": "3.13 nm, of Al11Rh10", "note": "It has moments in r²SCAN, unlike the bulk in these runs. r²SCAN tends to overestimate a metal's moments, so they may be too large or spurious.", "r²SCAN": 1.68, "PBEsol": 1.77, "RPBE": 1.5}], "agreement": {"margin": 0.03, "all methods": {"on_each_member's_sign": {"agree": 5, "disagree": 0}, "on_each_pair's_order": {"agree": 4, "disagree": 0, "too_close_to_tell": 6}}, "PBEsol against r²SCAN": {"on_each_member's_sign": {"agree": 5, "disagree": 0}, "on_each_pair's_order": {"agree": 4, "disagree": 0, "too_close_to_tell": 6}, "mean_difference": 0.068, "mean_absolute_difference_as_percent_of_the_mean_size": 4.1, "mean_absolute_difference_in_changes_between_members_as_percent_of_their_mean_size": 82.4}, "RPBE against r²SCAN": {"on_each_member's_sign": {"agree": 5, "disagree": 0}, "on_each_pair's_order": {"agree": 4, "disagree": 0, "too_close_to_tell": 6}, "mean_difference": -0.192, "mean_absolute_difference_as_percent_of_the_mean_size": 11.6, "mean_absolute_difference_in_changes_between_members_as_percent_of_their_mean_size": 52.9}}}]}